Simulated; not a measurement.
{"formula": "Tm5As2O10Cl", "space_group": "C2/m", "property": "refractive index and optical absorption", "method": {"name": "r²SCAN by independent particles, moved to HSE06's gap, without excitons, local fields, phonons or spin–orbit coupling", "program": "our DFT code", "known_error": "We have no test with 4f electrons held in the core, and in our tests on 54 other crystals with direct gaps over 1.2 eV, it missed the refractive index measured below the gap by 3% on average."}, "notes": ["The 4f electrons of Tm are held in the core, so every transition from or to them is missing, and the real crystal can absorb light below these onsets.", "The remaining notes are on the crystal's structure and ground state.", "Tm is calculated as trivalent, with its 4f electrons held in the core, so their moment and levels are left out. Its PAW file is pslibrary's, regenerated with an added f projector that was set by agreement with VASP.", "Tm's empty 4f level may really lie below the conduction band, and narrow the gap.", "The gap in r²SCAN is usually too narrow, unless a real 4f level lies inside it."], "structure": {"cell": {"a": 11.725, "b": 5.437, "c": 8.532, "beta": 114.63}, "sites": [["Tm", "2a", 0, 0, 0], ["Tm", "4i", 0.2595, 0, 0.8831], ["Tm", "4i", 0.4978, 0, 0.2896], ["As", "4i", 0.2138, 0, 0.3961], ["O", "4i", 0.3681, 0, 0.4128], ["O", "8j", 0.1201, 0.2521, 0.9103], ["O", "8j", 0.1401, 0.2401, 0.2399], ["Cl", "2c", 0, 0, 0.5]], "relaxed_in": "r²SCAN", "starting_structure": "a guess, made by putting other elements into another crystal's structure, and relaxing or resizing it with learned potentials"}, "values": {"refractive_index_at_long_wavelengths": 2.0, "electronic_permittivity": 4.0, "refractive_index_at_589_nm": 2.04, "refractive_index_at_589_nm_by_polarisation": {"at 3° from c": 1.99, "along b": 2.07, "nearly perpendicular to the bc plane": 2.08}, "birefringence_at_long_wavelengths": 0.083, "birefringence_at_589_nm": 0.09, "abbe_number": 32, "onset_of_direct_absorption_at_1_per_μm_eV": 4.26, "onset_above_band_gap_eV": 0.14, "onset_of_direct_absorption_at_10_per_μm_eV": 4.38, "direct_absorption_at_589_nm_per_μm": 0, "efficiency_of_an_ideal_solar_cell_0.5_μm_thick_by_direct_absorption_percent": 0.0}, "ground_state": {"method": "r²SCAN", "program": "our DFT code", "energy_above_hull_meV_per_atom": 0, "magnetic_order_without_4f_moments": "none"}, "notes_on_the_results": {"notes": ["Every transition is moved up by 0.69 eV, which makes the least direct gap 4.26 eV, as in HSE06. The band gap in HSE06 is 4.12 eV, and without phonons nothing is absorbed between the two.", "The transition across r²SCAN's least direct gap, at Γ, is allowed: its Kane energy 2|p|²/m is 1.01 eV, as a mean over polarisations.", "Some polarisation reaches 1 per μm at 4.26 eV, and at 4.56 eV all of them do, a spread of 0.30 eV. The first polarisation lies along b and the last at 16° from c, 90° apart.", "Up to 11 eV, the mean ε₂, smoothed by 0.1 eV, has peaks of 1.2 at 4.5 eV, 1.6 at 5.2 eV and 6.2 at 9.1 eV.", "The onsets share the error of HSE06's gap. In our tests on crystals other than halides to which it gave 4 to 6 eV, HSE06 missed 14 measured band gaps by 0.4 eV on average, nearly always too narrow, and 28 edges of absorption by as much, either way."]}, "run_times": {"this_property": ["Our DFT code, HSE06 single point with band energies (18 atoms, 30 k-points, bands at 4 k-points): 2.2 min on 16 vCPUs (Intel Xeon).", "Our DFT code, r²SCAN single point with independent-particle optics (18 atoms, 72 k-points, 36-point k-mesh for the optics, 155 bands, k·p interpolation between the k-points): 2.9 min on 4 vCPUs (Intel Xeon).", "Our DFT code, r²SCAN single point with independent-particle optics (18 atoms, 72 k-points, 1 k-point for the optics, 57 empty bands): 40 s on 4 vCPUs (Intel Xeon).", "Together these used 49 vCPU-minutes."]}}